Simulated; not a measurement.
{"material": "R-3m Sr₂NBr(0001) on Fm-3m TbN(100)", "family": "junctions of semiconductors and insulators", "design": {"substrate": "TbN", "film": "Sr2NBr", "fit": 1}, "method": "One abrupt interface between two stoichiometric slabs in vacuum, at 0 K, with the film strained to the substrate. Indices are on the axes of each space group's standard setting. Each crystal was relaxed beforehand in r²SCAN+rVV10 in VASP. The learned potential PET-MAD ranked its faces and endings, and with D3 chose the arrangement, and but for magnetic metals and some other magnets set the film's thinning and inner displacements and each slab's far face, which DFT holds as they are. r²SCAN+rVV10 in our DFT code (PAW, 480 eV, dipole correction) relaxed up to 6 Å on each side of the interface, and the same atoms of each slab alone, for up to three pairs of endings. The values are those of the pair with the highest work of separation less the cost of its two cuts, which is the potential's less what the bare slabs gain in DFT. Band edges are those of the unstrained bulk crystals in HSE06, plus any spin–orbit shift from r²SCAN in VASP, lined up by the atoms' potentials in each slab's middle, and followed to the interface along any field there.", "check_against_measurements": {"summary": "The valence offsets were compared with published measurements on 103 pairs, whatever face was measured, and the conduction offsets on 40, many of them derived from measured gaps. They were 0.91 and 0.93 eV off (root mean square). Half of the valence offsets were within 0.38 eV, but 19 missed by over 1 eV, and the worst by 3.9 eV. Sorted afterwards, those with a face that is said to be made neutral by a partly filled plane, or with a warning of a field, did no better than predicting no change, and those with a gap of over 6 eV were about 1.2 eV off. The work and the dipole are unchecked. About a fifth of the library was added after this comparison: most of its magnets, ordered alloys and semimetals, every crystal of over 24 atoms, and those with Pr, Nd or a noble gas.", "properties": {"valence offset": {"bar": "missed, with a mean error in a change of 0.92 eV, against a bar of 0.35 and 1.76 for predicting no change", "least_change_taken_as_resolved": "0.95 eV"}, "conduction offset": {"bar": "missed, with a mean error in a change of 0.70 eV, against a bar of 0.35 and 1.42 for predicting no change", "least_change_taken_as_resolved": "0.95 eV"}}}, "known_limit": "Where our DFT code holds a lanthanide's 4f shell in the core, it uses pslibrary's PAW files with an added f projector. That projector was set by agreement with VASP, so a repeat in VASP isn't wholly independent. Our DFT code often warns that a k-mesh, which is shifted off Γ, lacks the crystal's symmetry. For 107 bulk crystals with that warning, the HSE06 gaps were within 0.1 eV of VASP's. Its effect on the slabs is untested.", "warnings": ["The 4f electrons of Tb are held in the core, as for a trivalent atom, by pslibrary's PAW files with an added f projector that was set by agreement with VASP.", "Nothing tests how far the two crystals would react in time, or whether this interface could be grown. Other faces, endings or oxygen contents can give very different values."], "caution": "Some of these results are doubtful; see the notes after them.", "substrate": {"formula": "TbN", "space_group": "Fm-3m", "lattice_lengths_A": [4.916, 4.916, 4.916], "face": "(100)", "cells_in_the_ending": 1, "outer_planes_before_relaxing": "TbN, TbN at 2.5 Å", "on_the_relaxed_bare_face": "each element's outermost atom lies at a depth of 0.0 Å for Tb and 0.1 Å for N", "hse06_gap_eV": 0.73, "r2scan_rvv10_gap_without_spin_orbit_coupling_eV": 0.28, "spin_orbit_coupling_included": true, "bare_ionisation_energy_eV": 3.82, "bare_electron_affinity_eV": 3.09}, "film": {"formula": "Sr2NBr", "space_group": "R-3m", "lattice_lengths_A": [3.923, 3.923, 21.849], "face": "(0001)", "cells_in_the_ending": 2, "outer_planes_before_relaxing": "Br, Sr₂ at 2.3 Å", "on_the_relaxed_bare_face": "each element's outermost atom lies at a depth of 0.0 Å for Br, 2.1 Å for Sr and 3.4 Å for N", "note": "The lattice lengths are the unstrained crystal's, and the bare levels the strained film's.", "hse06_gap_eV": 2.88, "r2scan_rvv10_gap_without_spin_orbit_coupling_eV": 2.2, "spin_orbit_coupling_included": true, "bare_ionisation_energy_eV": 5.74, "bare_electron_affinity_eV": 2.86}, "fit": "8 cells of Sr₂NBr(0001) on 9 of TbN(100), with [11-20] along [01-3], in 108.7 Å² and 258 atoms; the film is strained by +4.5% and −2.4% in the plane and −0.4% along its normal", "values": {"valence_offset_eV": -1.84, "conduction_offset_eV": 0.31, "work_of_separation_J_per_m2": 0.32, "shortest_distance_across_A": 3.06, "interface_dipole_eV": 0.07, "alignment": "straddling (type I), with the lower conduction edge in TbN and the higher valence edge in TbN"}, "standard_errors": {}, "definitions": {"valence_offset_eV": "The film's valence edge less the substrate's.", "conduction_offset_eV": "The film's conduction edge less the substrate's.", "work_of_separation_J_per_m2": "The energy to part the interface into two relaxed slabs, with the film still strained.", "shortest_distance_across_A": "The shortest distance between an atom of the substrate and one of the film.", "interface_dipole_eV": "How far joining raises the film's levels against the substrate's, from where a common vacuum level puts them."}, "search": ["the learned potential PET-MAD, with D3's dispersion, relaxed 32 placings, and has a work of separation of 0.42 J/m² for this one", "TbN ends, before relaxing and in one cell of its face, in TbN, TbN at 2.5 Å", "Sr₂NBr(0001) is made neutral by a partly filled outer plane, and ends, before relaxing and in 2 cells of its face, in Br, Sr₂ at 2.3 Å", "the potential has no spin, and was given Y in place of Tb"], "other_endings": [], "bonding": "shortest distance across 3.06 Å (Br–Tb, the film's atom first); contacts within 1.17 times their covalent radii and 0.7 Å of both atoms' shortest: Br–Tb 4.6 per nm² at 3.06–3.49 Å", "structure": {"cell_A": [[3.476, 6.952, 0.0], [-13.903, 3.476, 0.0], [0.0, 0.0, 57.6]], "symbols": "Tb N Tb N Tb N Tb N Tb N Tb N Tb N Tb N Tb N Tb N Tb N Tb N Tb N Tb N Tb N Tb N Tb N Tb N Tb N Tb N Tb N Tb N Tb N Tb N Tb N Tb N Tb N Tb N Tb N Tb N Tb N Tb N Tb N Tb N Tb N Tb N Tb N Tb N Tb N Tb N Tb N Tb N Tb N Tb N Tb N Tb N Tb N Tb N Tb N Tb N Tb N Tb N Tb N Tb N Tb N Tb N Tb N Tb N Tb N Tb N Tb N Tb N Tb N Tb N Tb N Tb N Tb N Tb N Tb N Tb N Tb N Tb N Tb N Tb N Tb N Tb N Tb N Tb N Tb N Tb N Tb N Br Sr Sr N N Sr Sr Br Br Sr Sr N N Sr Sr Br Br Sr Sr N N Sr Sr Br Br Sr Sr N N Sr Sr Br Br Sr Sr N N Sr Sr Br Br Sr Sr N N Sr Sr Br Br Sr Sr N N Sr Sr Br Br Sr Sr N N Sr Sr Br Br Sr Sr N N Sr Sr Br Br Sr Sr N N Sr Sr Br Br Sr Sr N N Sr Sr Br Br Sr Sr N N Sr Sr Br", "substrate_atoms": 162, "positions_from_the_learned_potential_A": [[-10.43, 3.47, 6.84], [-8.69, 5.21, 6.87], [-8.69, 5.21, 9.21], [-10.43, 3.47, 9.19], [-6.95, 6.95, 11.65], [-8.69, 5.21, 11.65], [-8.69, 5.21, 14.11], [-10.43, 6.95, 14.11], [-10.43, 3.48, 16.57], [-8.69, 5.21, 16.57], [-8.69, 5.21, 19.03], [-6.95, 3.48, 19.03], [-10.43, 3.48, 21.48], [-8.69, 5.21, 21.48], [-8.69, 5.21, 23.94], [-10.42, 3.48, 23.95], [-10.43, 3.47, 26.31], [-8.69, 5.21, 26.28], [-10.43, 6.95, 6.84], [-8.69, 8.69, 6.87], [-8.69, 8.69, 9.21], [-10.43, 6.95, 9.19], [-10.43, 3.48, 11.65], [-8.69, 8.69, 11.65], [-8.69, 8.69, 14.11], [0.0, 0.0, 14.11], [-10.43, 6.95, 16.57], [-8.69, 8.69, 16.57], [-8.69, 8.69, 19.03], [-6.95, 6.95, 19.03], [-10.43, 6.95, 21.48], [-8.69, 8.69, 21.48], [-8.7, 8.69, 23.94], [-10.43, 6.95, 23.94], [-10.43, 6.95, 26.36], [-8.69, 8.68, 26.25], [-6.95, 3.47, 6.84], [-5.22, 5.21, 6.87], [-5.21, 5.21, 9.21], [-6.96, 3.47, 9.19], [-3.48, 6.95, 11.65], [-5.21, 5.21, 11.65], [-5.21, 5.21, 14.11], [-6.95, 6.95, 14.11], [-6.95, 3.48, 16.57], [-5.21, 5.21, 16.57], [-5.21, 5.21, 19.03], [-3.48, 3.48, 19.03], [-6.95, 3.48, 21.48], [-5.21, 5.21, 21.48], [-5.21, 5.21, 23.93], [-6.96, 3.48, 23.95], [-6.94, 3.47, 26.35], [-5.22, 5.23, 26.23], [-6.95, 6.95, 6.84], [-5.22, 8.69, 6.87], [-5.21, 8.69, 9.21], [-6.96, 6.95, 9.19], [-6.95, 3.48, 11.65], [-5.21, 8.69, 11.65], [-5.21, 8.69, 14.11], [-10.43, 3.48, 14.11], [-6.95, 6.95, 16.57], [-5.21, 8.69, 16.57], [-5.21, 8.69, 19.03], [-3.48, 6.95, 19.03], [-6.95, 6.95, 21.48], [-5.21, 8.69, 21.48], [-5.2, 8.69, 23.94], [-6.96, 6.95, 23.94], [-6.94, 6.95, 26.3], [-5.22, 8.71, 26.27], [-3.48, 3.47, 6.84], [-1.74, 5.21, 6.87], [-1.73, 5.21, 9.21], [-3.48, 3.47, 9.19], [-0.0, 6.95, 11.65], [-1.74, 5.21, 11.65], [-1.74, 5.21, 14.11], [-3.48, 6.95, 14.11], [-3.48, 3.48, 16.57], [-1.74, 5.21, 16.57], [-1.74, 5.21, 19.03], [-0.0, 3.48, 19.03], [-3.48, 3.48, 21.48], [-1.74, 5.21, 21.48], [-1.74, 5.21, 23.94], [-3.47, 3.48, 23.94], [-3.48, 3.48, 26.35], [-1.75, 5.2, 26.27], [-3.48, 6.95, 6.84], [-5.22, 1.73, 6.87], [-5.21, 1.74, 9.21], [-3.48, 6.95, 9.19], [-3.48, 3.48, 11.65], [-5.21, 1.74, 11.65], [-5.21, 1.74, 14.11], [-6.95, 3.48, 14.11], [-3.48, 6.95, 16.57], [-5.21, 1.74, 16.57], [-5.21, 1.74, 19.03], [-0.0, 6.95, 19.03], [-3.48, 6.95, 21.48], [-5.21, 1.74, 21.48], [-5.22, 1.74, 23.94], [-3.48, 6.95, 23.92], [-3.47, 6.95, 26.35], [-5.22, 1.73, 26.23], [-10.43, 10.43, 6.84], [-12.17, 5.21, 6.87], [-12.16, 5.21, 9.21], [3.47, 6.95, 9.19], [-10.43, 6.95, 11.65], [-12.17, 5.21, 11.65], [-12.17, 5.21, 14.11], [-0.0, 3.48, 14.11], [0.0, 0.0, 16.57], [-12.17, 5.21, 16.57], [-12.17, 5.21, 19.03], [-10.43, 3.48, 19.03], [0.0, 0.0, 21.48], [-12.17, 5.21, 21.48], [-12.16, 5.21, 23.94], [3.47, 6.95, 23.94], [-13.9, 3.47, 26.36], [-12.17, 5.22, 26.23], [-0.0, 3.47, 6.84], [1.73, 5.21, 6.87], [1.74, 5.21, 9.21], [-0.01, 3.47, 9.19], [-0.0, 0.0, 11.65], [1.74, 5.21, 11.65], [1.74, 5.21, 14.11], [-0.0, 6.95, 14.11], [-0.0, 3.48, 16.57], [1.74, 5.21, 16.57], [1.74, 5.21, 19.03], [-10.43, 6.95, 19.03], [-0.0, 3.48, 21.48], [1.74, 5.21, 21.48], [1.75, 5.21, 23.94], [-0.01, 3.48, 23.95], [0.01, 3.47, 26.32], [1.72, 5.23, 26.25], [-0.0, 6.95, 6.84], [-1.74, 1.73, 6.87], [-1.73, 1.74, 9.21], [-0.01, 6.95, 9.19], [-0.0, 3.48, 11.65], [-1.74, 1.74, 11.65], [-1.74, 1.74, 14.11], [-3.48, 3.48, 14.11], [-0.0, 6.95, 16.57], [-1.74, 1.74, 16.57], [-1.74, 1.74, 19.03], [3.48, 6.95, 19.03], [-0.0, 6.95, 21.48], [-1.74, 1.74, 21.48], [-1.73, 1.74, 23.94], [0.0, 6.95, 23.94], [0.0, 6.95, 26.31], [-1.75, 1.75, 26.28], [-4.95, 3.61, 50.76], [-3.11, 2.47, 48.6], [2.65, 5.87, 48.7], [-4.91, 1.28, 47.27], [-1.04, 1.29, 47.35], [0.6, 7.06, 46.01], [-5.07, 3.61, 45.98], [2.56, 5.89, 43.7], [-3.09, 2.41, 43.7], [-4.99, 1.25, 41.4], [-1.08, 1.25, 41.4], [-5.12, 3.57, 40.07], [0.53, 7.05, 40.07], [-3.07, 2.42, 38.74], [2.58, 5.9, 38.74], [-1.06, 1.26, 36.44], [-4.97, 1.26, 36.44], [-5.17, 3.54, 34.19], [0.46, 7.03, 34.17], [-5.32, 5.88, 32.86], [-3.12, 2.39, 32.81], [-3.31, 4.74, 31.5], [-1.08, 1.22, 31.57], [-5.23, 3.52, 29.34], [-12.77, 3.61, 50.76], [-7.45, 9.42, 48.6], [-5.17, 5.87, 48.7], [-9.26, 8.23, 47.27], [-5.39, 8.24, 47.35], [-7.22, 7.06, 46.01], [-12.89, 3.61, 45.98], [-5.26, 5.89, 43.7], [-7.43, 9.37, 43.7], [-9.33, 8.2, 41.4], [-5.42, 8.2, 41.4], [-12.94, 3.57, 40.07], [-7.29, 7.05, 40.07], [-7.42, 9.37, 38.74], [-5.24, 5.9, 38.74], [-5.41, 8.21, 36.44], [-9.32, 8.21, 36.44], [-12.99, 3.54, 34.19], [-7.36, 7.03, 34.17], [0.76, 2.41, 32.86], [-7.46, 9.34, 32.8], [-11.14, 4.73, 31.51], [-5.41, 8.17, 31.57], [-13.14, 3.56, 29.38], [-3.21, 7.09, 50.76], [-1.37, 5.94, 48.6], [0.92, 2.39, 48.7], [-3.18, 4.75, 47.27], [0.69, 4.76, 47.35], [-1.14, 3.59, 46.01], [-3.33, 7.08, 45.98], [0.82, 2.41, 43.7], [-1.35, 5.89, 43.7], [-3.25, 4.73, 41.4], [0.66, 4.73, 41.4], [-3.38, 7.05, 40.07], [-1.21, 3.57, 40.07], [-1.33, 5.9, 38.74], [0.84, 2.42, 38.74], [0.68, 4.73, 36.44], [-3.23, 4.73, 36.44], [-3.43, 7.02, 34.18], [-1.27, 3.56, 34.16], [-7.06, 2.41, 32.85], [-1.37, 5.86, 32.8], [-5.05, 1.27, 31.5], [0.69, 4.68, 31.55], [-3.54, 7.02, 29.4], [-11.03, 7.09, 50.76], [-9.19, 5.94, 48.6], [-6.9, 2.39, 48.7], [-11.0, 4.75, 47.27], [-7.13, 4.76, 47.35], [-8.96, 3.59, 46.01], [-11.15, 7.08, 45.98], [-7.0, 2.41, 43.7], [-9.17, 5.89, 43.7], [-11.07, 4.73, 41.4], [-7.16, 4.73, 41.4], [-11.2, 7.05, 40.07], [-9.03, 3.57, 40.07], [-9.15, 5.9, 38.74], [-6.98, 2.42, 38.74], [-7.14, 4.73, 36.44], [-11.06, 4.73, 36.44], [-11.25, 7.02, 34.19], [-9.09, 3.56, 34.17], [2.5, 5.87, 32.87], [-9.19, 5.86, 32.81], [-9.39, 8.22, 31.51], [-7.13, 4.69, 31.55], [-11.26, 6.96, 29.37]], "relaxed_positions_A": [[-10.43, 3.47, 6.84], [-8.69, 5.21, 6.87], [-8.69, 5.21, 9.21], [-10.43, 3.47, 9.19], [-6.95, 6.95, 11.65], [-8.69, 5.21, 11.65], [-8.69, 5.21, 14.11], [-10.43, 6.95, 14.11], [-10.43, 3.48, 16.57], [-8.69, 5.21, 16.57], [-8.69, 5.21, 19.03], [-6.95, 3.48, 19.03], [-10.43, 3.48, 21.48], [-8.69, 5.21, 21.48], [-8.69, 5.21, 23.95], [-10.42, 3.48, 23.97], [-10.44, 3.47, 26.33], [-8.69, 5.21, 26.31], [-10.43, 6.95, 6.84], [-8.69, 8.69, 6.87], [-8.69, 8.69, 9.21], [-10.43, 6.95, 9.19], [-10.43, 3.48, 11.65], [-8.69, 8.69, 11.65], [-8.69, 8.69, 14.11], [0.0, 0.0, 14.11], [-10.43, 6.95, 16.57], [-8.69, 8.69, 16.57], [-8.69, 8.69, 19.03], [-6.95, 6.95, 19.03], [-10.43, 6.95, 21.48], [-8.69, 8.69, 21.48], [-8.7, 8.69, 23.95], [-10.42, 6.95, 23.96], [-10.43, 6.95, 26.37], [-8.68, 8.68, 26.28], [-6.95, 3.47, 6.84], [-5.22, 5.21, 6.87], [-5.21, 5.21, 9.21], [-6.96, 3.47, 9.19], [-3.48, 6.95, 11.65], [-5.21, 5.21, 11.65], [-5.21, 5.21, 14.11], [-6.95, 6.95, 14.11], [-6.95, 3.48, 16.57], [-5.21, 5.21, 16.57], [-5.21, 5.21, 19.03], [-3.48, 3.48, 19.03], [-6.95, 3.48, 21.48], [-5.21, 5.21, 21.48], [-5.21, 5.21, 23.94], [-6.96, 3.47, 23.97], [-6.94, 3.48, 26.36], [-5.22, 5.23, 26.25], [-6.95, 6.95, 6.84], [-5.22, 8.69, 6.87], [-5.21, 8.69, 9.21], [-6.96, 6.95, 9.19], [-6.95, 3.48, 11.65], [-5.21, 8.69, 11.65], [-5.21, 8.69, 14.11], [-10.43, 3.48, 14.11], [-6.95, 6.95, 16.57], [-5.21, 8.69, 16.57], [-5.21, 8.69, 19.03], [-3.48, 6.95, 19.03], [-6.95, 6.95, 21.48], [-5.21, 8.69, 21.48], [-5.2, 8.69, 23.95], [-6.96, 6.95, 23.97], [-6.94, 6.95, 26.32], [-5.22, 8.7, 26.29], [-3.48, 3.47, 6.84], [-1.74, 5.21, 6.87], [-1.73, 5.21, 9.21], [-3.48, 3.47, 9.19], [0.0, 6.95, 11.65], [-1.74, 5.21, 11.65], [-1.74, 5.21, 14.11], [-3.48, 6.95, 14.11], [-3.48, 3.48, 16.57], [-1.74, 5.21, 16.57], [-1.74, 5.21, 19.03], [0.0, 3.48, 19.03], [-3.48, 3.48, 21.48], [-1.74, 5.21, 21.48], [-1.75, 5.21, 23.95], [-3.47, 3.48, 23.97], [-3.49, 3.47, 26.36], [-1.73, 5.2, 26.29], [-3.48, 6.95, 6.84], [-5.22, 1.73, 6.87], [-5.21, 1.74, 9.21], [-3.48, 6.95, 9.19], [-3.48, 3.48, 11.65], [-5.21, 1.74, 11.65], [-5.21, 1.74, 14.11], [-6.95, 3.48, 14.11], [-3.48, 6.95, 16.57], [-5.21, 1.74, 16.57], [-5.21, 1.74, 19.03], [0.0, 6.95, 19.03], [-3.48, 6.95, 21.48], [-5.21, 1.74, 21.48], [-5.22, 1.74, 23.95], [-3.48, 6.95, 23.95], [-3.48, 6.95, 26.37], [-5.21, 1.72, 26.26], [-10.43, 10.43, 6.84], [-12.17, 5.21, 6.87], [-12.16, 5.21, 9.21], [3.47, 6.95, 9.19], [-10.43, 6.95, 11.65], [-12.17, 5.21, 11.65], [-12.17, 5.21, 14.11], [0.0, 3.48, 14.11], [0.0, 0.0, 16.57], [-12.17, 5.21, 16.57], [-12.17, 5.21, 19.03], [-10.43, 3.48, 19.03], [0.0, 0.0, 21.48], [-12.17, 5.21, 21.48], [-12.17, 5.21, 23.95], [3.47, 6.95, 23.96], [-13.9, 3.48, 26.37], [-12.17, 5.21, 26.25], [-0.0, 3.47, 6.84], [1.73, 5.21, 6.87], [1.74, 5.21, 9.21], [-0.01, 3.47, 9.19], [0.0, 0.0, 11.65], [1.74, 5.21, 11.65], [1.74, 5.21, 14.11], [0.0, 6.95, 14.11], [0.0, 3.48, 16.57], [1.74, 5.21, 16.57], [1.74, 5.21, 19.03], [-10.43, 6.95, 19.03], [0.0, 3.48, 21.48], [1.74, 5.21, 21.48], [1.75, 5.21, 23.95], [-0.01, 3.47, 23.97], [0.02, 3.48, 26.33], [1.72, 5.23, 26.27], [-0.0, 6.95, 6.84], [-1.74, 1.73, 6.87], [-1.73, 1.74, 9.21], [-0.01, 6.95, 9.19], [0.0, 3.48, 11.65], [-1.74, 1.74, 11.65], [-1.74, 1.74, 14.11], [-3.48, 3.48, 14.11], [0.0, 6.95, 16.57], [-1.74, 1.74, 16.57], [-1.74, 1.74, 19.03], [3.48, 6.95, 19.03], [0.0, 6.95, 21.48], [-1.74, 1.74, 21.48], [-1.73, 1.74, 23.95], [0.0, 6.95, 23.97], [-0.01, 6.95, 26.32], [-1.74, 1.74, 26.31], [-4.94, 3.62, 50.75], [-3.1, 2.47, 48.59], [2.67, 5.88, 48.68], [-4.9, 1.29, 47.25], [-1.03, 1.3, 47.33], [0.61, 7.07, 46.0], [-5.06, 3.62, 45.97], [2.57, 5.9, 43.68], [-3.08, 2.42, 43.68], [-4.98, 1.26, 41.38], [-1.07, 1.26, 41.38], [-5.11, 3.58, 40.05], [0.54, 7.06, 40.05], [-3.06, 2.43, 38.73], [2.59, 5.91, 38.73], [-1.05, 1.26, 36.43], [-4.96, 1.26, 36.43], [-5.17, 3.55, 34.15], [0.46, 7.03, 34.13], [-5.33, 5.87, 32.84], [-3.12, 2.39, 32.8], [-3.31, 4.74, 31.46], [-1.06, 1.21, 31.52], [-5.25, 3.53, 29.37], [-12.76, 3.62, 50.75], [-7.44, 9.43, 48.59], [-5.16, 5.88, 48.68], [-9.25, 8.24, 47.25], [-5.38, 8.25, 47.33], [-7.21, 7.07, 46.0], [-12.88, 3.62, 45.97], [-5.25, 5.9, 43.68], [-7.42, 9.38, 43.68], [-9.32, 8.21, 41.38], [-5.41, 8.21, 41.38], [-12.93, 3.58, 40.05], [-7.28, 7.06, 40.05], [-7.41, 9.38, 38.73], [-5.23, 5.91, 38.73], [-5.4, 8.22, 36.43], [-9.31, 8.22, 36.43], [-12.99, 3.54, 34.15], [-7.36, 7.03, 34.13], [0.76, 2.4, 32.84], [-7.46, 9.34, 32.8], [-11.13, 4.75, 31.47], [-5.41, 8.17, 31.52], [-13.08, 3.55, 29.41], [-3.2, 7.1, 50.75], [-1.36, 5.95, 48.59], [0.93, 2.4, 48.68], [-3.17, 4.76, 47.25], [0.7, 4.77, 47.33], [-1.13, 3.6, 46.0], [-3.32, 7.09, 45.97], [0.83, 2.42, 43.68], [-1.34, 5.9, 43.68], [-3.24, 4.74, 41.38], [0.67, 4.74, 41.38], [-3.37, 7.06, 40.05], [-1.2, 3.58, 40.05], [-1.32, 5.91, 38.73], [0.85, 2.43, 38.73], [0.69, 4.74, 36.43], [-3.22, 4.74, 36.43], [-3.43, 7.02, 34.14], [-1.27, 3.56, 34.13], [-7.06, 2.4, 32.84], [-1.38, 5.86, 32.79], [-5.05, 1.28, 31.46], [0.69, 4.69, 31.51], [-3.53, 7.01, 29.43], [-11.02, 7.1, 50.75], [-9.18, 5.95, 48.59], [-6.89, 2.4, 48.68], [-10.99, 4.76, 47.25], [-7.12, 4.77, 47.33], [-8.95, 3.6, 46.0], [-11.14, 7.09, 45.97], [-6.99, 2.42, 43.68], [-9.16, 5.9, 43.68], [-11.06, 4.74, 41.38], [-7.15, 4.74, 41.38], [-11.19, 7.06, 40.05], [-9.02, 3.58, 40.05], [-9.14, 5.91, 38.73], [-6.97, 2.43, 38.73], [-7.13, 4.74, 36.43], [-11.05, 4.74, 36.43], [-11.25, 7.02, 34.15], [-9.09, 3.56, 34.13], [2.5, 5.87, 32.84], [-9.2, 5.86, 32.8], [-9.39, 8.22, 31.46], [-7.14, 4.69, 31.51], [-11.32, 6.99, 29.4]], "largest_force_eV_per_A": 0.034}, "notes_on_the_results": {"warnings": ["Sr₂NBr's bare levels, and so the dipole, are those of its partly filled plane, and may be far from a real surface's. So may the line-up, where the crystals hardly bond."]}, "run_times": ["structure search with the learned potential PET-MAD and D3 (258 atoms): 289 s on 16 vCPUs (AMD EPYC).", "r²SCAN+rVV10 potentials and edges of a bulk crystal in our DFT code, 2 runs (2 to 4 atoms): 4 to 6 s each on 16 vCPUs (AMD EPYC, Intel Xeon).", "HSE06 band edges of a bulk crystal in our DFT code (2 atoms): 8 s on 16 vCPUs (AMD EPYC).", "HSE06 band edges of a bulk crystal in our DFT code (4 atoms): 7 s on 16 vCPUs (AMD EPYC).", "r²SCAN+rVV10 relaxation of a slab in our DFT code, 3 runs (96 to 258 atoms): 83 to 1,306 s each on 16 vCPUs (AMD EPYC, Intel Xeon).", "r²SCAN+rVV10 single point of a slab in our DFT code (258 atoms): 514 s on 60 vCPUs (Intel Xeon).", "r²SCAN+rVV10 single point of a slab in our DFT code, 2 runs (96 to 162 atoms): 82 to 203 s each on 16 vCPUs (AMD EPYC)."]}